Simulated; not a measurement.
{"series": "Thermal ALD from MoF6 and (CH3)2NNH2", "what_changes": "the film or its face", "about": "These values are gathered from the members' own records, and the series may have further members that aren't given here. A pair of members is compared in the methods that have both. The methods disagree on it if two put it in opposite orders, each by more than any stated margin, and it's otherwise too close to tell if one is within that margin. Signs are counted likewise. A percentage is null where the mean size is within the margin. Agreement between methods doesn't show that they're right.", "quantities": [{"quantity": "the width of the film's window of self-limited growth up to 400 °C, in K (25 for each temperature in it)", "methods_and_checks": ["Our own mean-field simulations of thermal ALD on one face of the film, every 25 °C from 50 to 650 °C, with rate constants from plane-wave DFT: rev-vdW-DF2's structures and vibrations, and each functional's single points. Doses are 10 Pa of the precursor for 2 s and 100 Pa of each co-reactant for 10 s. optB88-vdW is close kin to rev-vdW-DF2, and RPBE has no dispersion, which can give a molecule a false barrier to landing. The model has only the film's own surface and buries free carbon only where a quantity says so, so it can miss the decomposition that ends a real window. It assumes that by-products never return, so that an uphill cycle can run, that a dose of Si or B limits itself, and that just one layer of a compound film can react in a cycle, and mixes freely. It also assumes that H and a co-reactant's own species don't crowd the precursor's, though in DFT's layers they do. Many windows rest on that, so a note gives rev-vdW-DF2's value with shared crowding where it differs. Each cycle has its own list of steps, whose choice can change a carbon-bearing precursor's growth hundreds of times, and decide whether there is any. A full layer can jam, since a step's products need their whole size in it, which can give a false lack of growth. Growth can be very sensitive to those sizes: making one residue 7% smaller cut one cycle's a hundredfold, and giving fragments that differ only in H their own sizes, in place of one, moved some onsets by over 200 K, in several functionals alike. Growth counts as the film's where it's near its composition, the precursor doesn't go on depositing with its residues, and no one foreign solid stays favoured, with over one atom a nm² of its foreign elements on the face, through all the doses (in unlimited growth, the precursor's) of the last cycle, or of most of the last ones where they swing. One usually is after some dose, so a real film may be impure. Growth doesn't count as self-limited where a longer dose of the precursor, or of a co-reactant with Al or Zn, was found to raise the deposit steeply, to several layers. All four functionals put every checked deposition from a halide, a carbonyl or RuO4 too far uphill, by about half of its enthalpy's mean size, so a lack of growth, or etching, may be false even where they agree. This model missed our pass mark against published processes (70% of each outcome right, and temperatures within 50 K, better than guessing their median and 75% in order). So did an earlier version, whose cases guided its changes. It ran at its own doses, on flat faces, and is fitted to no case, but wasn't built blind to any. Growth counted, self-limited or not, at any temperature that the paper tried, unless one foreign solid stayed favoured. The figures are rev-vdW-DF2's. Its new cases are too few for a pass. Of 6 processes that grew the metal, it grew it in 3, but all of those are just old cases with one more dose. In 6 that grew an oxide or a nitride, it grew no metal, but nothing else either. For 7 precursors, its temperatures of decomposition were a mean 219 K from the published ones (42% of the absolute temperature; +162 K with its sign), or 120 K (23%; +40 K) if their carbon can become graphite, against 85 K for guessing their median. Many of the published ones are only upper bounds, and one is disputed. On the old cases, which are no test of the changes, it grew the metal in 19 of the 24 that did (RPBE in 4, and rev-vdW-DF2 in 2 if every adsorbate crowds every other), and wrongly in 3 of the 11 that didn't. It was off by 78 K (16%; +58 K) in 18 lowest reported temperatures of growth, against 47 K for guessing, and by 267 K (50%; +255 K) in 8 of decomposition, or 126 K (24%; +37 K) with graphite, against 86 K. Temperatures outside 50 to 650 °C count as those ends, and without graphite 9 of the 15 precursors didn't decompose below 650 °C. Most of the processes that grew the metal burn the ligands of Ru, Rh or Ir, and none confirms the model's growth from a chloride, or of a silicide or an aluminide. The model also missed our pass mark on published processes for Co, Cu, Ni, Pt, W and four nitrides, with no silicide or aluminide among them. They were listed beforehand, but the model was then changed after runs on closely related cycles, and a few weren't calculated. In rev-vdW-DF2 it grew the metal in 13 of 15 that did (7 if every adsorbate crowds every other, and 4 in RPBE), though two of those were only a Cu precursor's own decomposition. The count stayed at 13 until more of nitrogen's steps were added, which made it 14, but that came after these results had been seen, so the gain is no test. It grew the metal in just 2 of 12 more that had been set aside as poorer tests. It grew a conducting nitride in 2 of 10 that did, and only from 450 °C. Of 28 that gave an oxide, another nitride or nothing, it wrongly grew the conductor in 11 (4 with that crowding), and nothing in 14. With O₂ or O₃ as the only co-reactant, all 12 processes of Co, Cu, Ni and W really gave oxides, but it gave the metal in 7. It was off by a mean 122 K (23% of the absolute temperature; +89 K with its sign) in 11 lowest reported temperatures of growth, most of all on the nitrides, against 79 K for guessing their median. In 11 temperatures of decomposition, many only bounds and none on Cu or Ni, it was off by 264 K (51%; +264 K), or 135 K (26%; +84 K) with graphite, against 66 K. Those figures count as 650 °C the 2 that didn't grow below that, and the 7 that didn't decompose (1 with graphite)."], "members": [{"member": "Mo(110)", "rev-vdW-DF2": 0.0, "r²SCAN+rVV10": 0.0, "optB88-vdW": 0.0, "RPBE": 0.0}, {"member": "β-Mo₂N(001)", "note": "On a nitride the model has only some of the states through which a real cycle may run, and the metal has to lose its halogens and organic ligands before it joins the film. That can decide the outcome, so a lack of growth may be false.", "rev-vdW-DF2": 0.0, "r²SCAN+rVV10": 0.0, "optB88-vdW": 0.0, "RPBE": 0.0}], "agreement": {"margin": 25.0, "all methods but RPBE": {"on_each_member's_sign": {"agree": 0, "disagree": 0, "too_close_to_tell": 2}, "on_each_pair's_order": {"agree": 0, "disagree": 0, "too_close_to_tell": 1}}, "all methods": {"on_each_member's_sign": {"agree": 0, "disagree": 0, "too_close_to_tell": 2}, "on_each_pair's_order": {"agree": 0, "disagree": 0, "too_close_to_tell": 1}}, "r²SCAN+rVV10 against rev-vdW-DF2": {"on_each_member's_sign": {"agree": 0, "disagree": 0, "too_close_to_tell": 2}, "on_each_pair's_order": {"agree": 0, "disagree": 0, "too_close_to_tell": 1}, "mean_difference": 0.0, "mean_absolute_difference_as_percent_of_the_mean_size": null, "mean_absolute_difference_in_changes_between_members_as_percent_of_their_mean_size": null}, "optB88-vdW against rev-vdW-DF2": {"on_each_member's_sign": {"agree": 0, "disagree": 0, "too_close_to_tell": 2}, "on_each_pair's_order": {"agree": 0, "disagree": 0, "too_close_to_tell": 1}, "mean_difference": 0.0, "mean_absolute_difference_as_percent_of_the_mean_size": null, "mean_absolute_difference_in_changes_between_members_as_percent_of_their_mean_size": null}, "RPBE against rev-vdW-DF2": {"on_each_member's_sign": {"agree": 0, "disagree": 0, "too_close_to_tell": 2}, "on_each_pair's_order": {"agree": 0, "disagree": 0, "too_close_to_tell": 1}, "mean_difference": 0.0, "mean_absolute_difference_as_percent_of_the_mean_size": null, "mean_absolute_difference_in_changes_between_members_as_percent_of_their_mean_size": null}}}]}